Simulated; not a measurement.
{"film": "amorphous Ga–Zn oxide (Ga:Zn = 5:1)", "defect": "one Cl in place of an O", "series": "Cl atoms in place of O in amorphous Ga–Zn oxide (Ga:Zn = 5:1), from site to site", "method": "Plane-wave PAW DFT in our DFT code, at the one k-point (¼, ¼, ¼) and at the film's own fixed lattice. r²SCAN found the structures, with the middle of a smooth cutoff at 330 eV in the searches and then at 540 eV. HSE06, DD-PBE0 and HISS are single points at those structures, at 510 eV. DD-PBE0 has 1/ε∞ = 0.309 of exact exchange, by the film's calculated ε∞, and HISS is a double range-separated hybrid. An even number of electrons was relaxed without spin, and then tested for a lower magnetic state in r²SCAN, but not in the hybrids. \"HSE06, relaxed\" is no single point, but has each structure converged again in HSE06. At each charge DFT relaxed starting structures about the site. Where a first round of those gave a form of the wanted sort, with an even number of electrons, a learned potential proposed more. The lowest form of that sort was taken, which needn't be the lowest in the cell. Where hops were searched, it then settled, step by step, into any lower minimum that it reaches with its charge kept, either over less than 0.2 eV or, if that minimum is no hop away, by a way no higher than its lowest hop. The film wasn't annealed about it. At +1 it's the ion Cl⁻ at the chosen O's site, or within 2.5 Å of it. At −1, r²SCAN searched for a form that traps two further electrons on metals, of which one lies within 4.2 Å of that site or of the ion. Where there is none, or the level (+1/−1) lies over the conduction edge, it's a shallow donor as far as this search shows, and any such trap is at most metastable. Its starts had the ion at or beside its site, so that form and level are for an ion that has had no time to diffuse away. Parting into a neutral vacancy and a distant ion is often lower, and is estimated apart, where both were calculated. That adds the vacancy's formation energy to that of the added ion that is its cell's lowest in r²SCAN, with no interaction or barrier. Charge 0 wasn't searched, since all three traps of one electron that we tested gave it to the band in a larger cell. A hop moves the defect by over 1.5 Å, or changes which anions are bonded to each other. It keeps its charge all the way, and in r²SCAN has a barrier back of at least 0.15 eV. Ways on which the charge leaves for a band weren't aimed at, and don't count. A move of under 2.5 Å counts only if the ion both loses a metal and gains one. Changing places with an O was hardly searched. A hop may only cross the void that it's in, and leaving that can take several times as much, so the lowest doesn't show how mobile it is. Its hops were aimed at places between the film's atoms. Most leave its own site vacant, though an O may move in. Those by way of a second vacancy, which may be far lower, weren't searched. A hop's barrier is r²SCAN's highest saddle over the start, with no zero-point energy or correction for images. Where it has several, those within 0.1 eV of that one were tested too, and some lower ones, as where its prefactor is large. Its rate adds the waiting time over any of them that lengthens the wait by a quarter or more in some method. An untested one may still be the slowest. A rate is along that one way, and counts no time in any minimum but the start. A hop's end may fall further. A single hop may be undone, so these aren't the activation energies of diffusion. Climbing-image nudged elastic bands (NEBs) ran towards the likeliest neighbouring minima. A saddle was sought at each hump, and any that converged was relaxed down both sides, until saddles, or NEBs with no hump, joined the two ends, or a few rounds had run. The lowest hops found are given, with each sort of end in turn. Rates are from harmonic transition-state theory with quantum modes and no thermal expansion, times Skodje and Truhlar's tunnelling factor for a parabolic barrier. A prefactor is one saddle's rate divided by exp(−barrier/kT), so it includes the zero-point energy, which the barrier leaves out. Every method's rate has r²SCAN's prefactor, in which any other mode within 15 cm⁻¹ of zero counts as 15. The modes are the whole cell's, at the lower cutoff. Structures and charges are r²SCAN's. A way that was still unjoined after a few rounds of NEBs was dropped, unless those put it under every joined hop, in which case more were run. In, Ga and Zn count as bonded to O, F or N within 2.65, 2.35 and 2.5 Å, and to Cl within 0.35 more. Two anions are bonded within 2.1 Å, or 2.3 with Cl. A metal's count of O leaves out an added O₂. Its bond to O is broken or made if it passes that length by 0.15 Å on both sides.", "film's_making": "The film is modelled by 8 cubic, periodic and stoichiometric cells of 174 atoms, with no surface and no hydrogen of their own. A learned potential cooled each from a melt, at 10 K/ps from 1,900 to 700 K, at no pressure. r²SCAN relaxed the cells to zero pressure, though a cube keeps a shear stress of about 1 GPa, and aged them: it put a vacancy (neutral, and +2) or a proton at each O, or a hydride beside each metal atom, relaxed, undid that and relaxed again, and kept any form that was over 0.04 eV lower with no O–O or metal–metal bond. A wider search can still find lower ones. A sputtered or ALD film isn't made so, and its structure may differ.", "known_errors": "At 14 sites of seven such defects in two compositions, r²SCAN's search was repeated with about twice the starts and paths. Two, of F and Cl in an O's place, found lower starts and hadn't ended. Of the others' 14 lowest barriers, eight stayed within 0.05 eV, and six fell, by 3 to 23%, so a lower hop is often missed. Converged again in cells four times as large, in r²SCAN at the lower cutoff, 13 barriers moved by 0.06 eV (root mean square; 4% of their mean), and one of them by about 20%. Another, which moves 26 atoms, didn't converge there. At the same structures, 94 r²SCAN barriers, none of them O₂'s, differed in VASP by 0.05 eV (root mean square; 4% of their mean), and the oxide ion's by 9%. Against the RPA at the same structures, 131 barriers of F, Cl, N₂ and the oxide ion differed by 8% in r²SCAN, 4% in HSE06, 5% in DD-PBE0 and 14% in HISS (root mean squares, over their mean of 1.3 eV). These defects' prefactors weren't tested, and nor was the harmonic approximation.", "lab_check": "We know of no measured barrier or rate that is surely this defect's, so these values are unchecked.", "cell": {"atoms": "Ga60 Zn12 O102", "side_Å": 12.83, "film's_density_g/cm³": 5.2}, "site": "cell 3, site 162 (Ga3), an O that was chosen at random, apart from its cell's others", "charges": [{"charge": "+1", "start": {"it_is": "a chloride ion", "its_anions": [{"atom": "Cl", "its_metals_(and_how_many_O_each_has)": "Ga at 2.26 Å (4 O), Ga at 2.31 Å (4 O)", "Bader_charge_e": -0.63}]}, "search": "18 relaxations at neighbouring places, 10 NEBs and 13 saddles, some of which may be the same", "hops": [{"hop": "Cl moves to another place", "its_move_Å": 2.77, "its_metals": {"kept": "none", "lost": "Ga2", "gained": "GaZn"}, "from_its_site_at_the_start_and_the_end_Å": [0.3, 2.5], "an_O_ends_within_1_Å_of_where_it_was": false, "saddles_on_the_way": 2, "film's_change": {"furthest_move": "Cl by 2.77 Å", "move_over_0.5_Å": "1 Cl, 3 O and 1 Ga", "bonds_broken": "2 Zn–O", "bonds_made": "1 Ga–O and 1 Zn–O"}, "saddle": {"its_unstable_mode_moves_most": "O", "its_anions": [{"atom": "Cl", "its_metals_(and_how_many_O_each_has)": "Ga at 2.19 Å (4 O), Zn at 2.48 Å (3 O), Ga at 2.50 Å (4 O)", "Bader_charge_e": -0.6}], "moving_O's_metals": "Ga at 1.82 Å (4 O), Ga at 1.84 Å (4 O)", "atoms_within_3.5_Å_of_the_moving_O_xyz": "O 0.00 0.00 0.00; Ga 0.79 -1.58 -0.42; Ga -0.93 0.16 1.58; Cl 0.52 2.15 1.18; O -0.69 -1.70 1.84; O -0.81 -2.33 -0.98; O 1.46 -1.06 -2.07; Zn -2.22 -0.55 -1.54; Zn 2.56 1.41 -0.01; O -2.07 1.43 -1.64; Ga -1.81 -2.50 0.56; O -2.66 0.97 1.38; O 1.76 -2.81 0.61; Ga 0.39 -0.34 -3.45", "imaginary_wavenumber_cm⁻¹": 123}, "end": {"it_is": "a chloride ion", "its_anions": [{"atom": "Cl", "its_metals_(and_how_many_O_each_has)": "Zn at 2.34 Å (3 O), Ga at 2.44 Å (4 O)", "Bader_charge_e": -0.65}]}, "end_over_the_start_eV": {"r²SCAN": 0.77, "HSE06": 0.79, "DD-PBE0": 0.78, "HISS": 0.83, "HSE06, relaxed": 0.79}, "barrier_eV": {"r²SCAN": 1.05, "HSE06": 1.01, "DD-PBE0": 0.97, "HISS": 0.91, "HSE06, relaxed": 1.02}, "barrier's_range_across_methods": {"eV": 0.13, "percent_of_their_mean": 13}, "zero-point_change_eV": 0.03, "other_saddles_that_slow_it": [{"over_r²SCAN's_highest_eV": {"r²SCAN": -0.08, "HSE06": -0.04, "DD-PBE0": -0.03, "HISS": 0.02}, "imaginary_wavenumber_cm⁻¹": 88, "zero-point_change_eV": 0.03, "prefactor_THz": {"100 °C": 0.46, "250 °C": 0.55, "400 °C": 0.6}}], "rates": {"100 °C": {"prefactor_THz": 3.1, "log10_of_the_rate_per_second": {"r²SCAN": -1.8, "HSE06": -1.6, "DD-PBE0": -1.2, "HISS": -1.0, "HSE06, relaxed": -1.7}, "range_in_decades": 0.8}, "250 °C": {"prefactor_THz": 4.0, "log10_of_the_rate_per_second": {"r²SCAN": 2.2, "HSE06": 2.3, "DD-PBE0": 2.6, "HISS": 2.7, "HSE06, relaxed": 2.2}, "range_in_decades": 0.5}, "400 °C": {"prefactor_THz": 4.4, "log10_of_the_rate_per_second": {"r²SCAN": 4.4, "HSE06": 4.4, "DD-PBE0": 4.6, "HISS": 4.7, "HSE06, relaxed": 4.4}, "range_in_decades": 0.4}}, "notes": ["Its rates count the other saddle given too, while the barrier and the prefactor beside them are those of r²SCAN's highest alone. A height over it is from single points at both saddles, as the search left them, with spin tested only at a narrow gap. Relaxed HSE06 takes HSE06's."]}], "barriers_of_the_other_hops_that_were_found,_in_r²SCAN_at_the_lower_cutoff_eV": [1.32, 1.83], "notes": ["r²SCAN's search also met a minimum 1.54 eV under the start, with the defect 3.4 Å away and 6 of the atoms moved by over 0.5 Å."]}], "note_on_the_runs": "A run of rough relaxations has up to four, with the time of all and the steps of the longest.", "run_times": ["rough r²SCAN relaxations of a search, in our DFT code, 5 runs (174 atoms): 237 to 1,564 s each on 4 vCPUs (AMD EPYC, Intel Xeon).", "rough r²SCAN bands, with their saddles and descents, in our DFT code, 10 runs (174 atoms): 561 to 4,169 s each on 4 vCPUs (AMD EPYC, Intel Xeon).", "r²SCAN saddle search and single point, in our DFT code (174 atoms): 333 s on 8 vCPUs (Intel Xeon).", "single points in HSE06, DD-PBE0, HISS, with the search for lower states, in our DFT code, 2 runs (174 atoms): 51 to 68 s each on one H100.", "HSE06 saddle search and single point, in our DFT code (174 atoms): 22 s on one H100.", "r²SCAN relaxation and single point, in our DFT code (174 atoms): 293 s on 8 vCPUs (Intel Xeon).", "HSE06 relaxation and single point, in our DFT code (174 atoms): 21 s on one H100.", "the whole cell's rough r²SCAN force constants, by finite differences, in our DFT code, 3 runs (174 atoms): 188 to 233 s each on one H100.", "single points in r²SCAN, HSE06, DD-PBE0, HISS, with the search for lower states, in our DFT code, 2 runs (174 atoms): 45 to 71 s each on one H100."]}